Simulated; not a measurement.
{"material": "Im-3m Ta(110) on P-3m1 SnSe₂(0001)", "family": "metals on semiconductors and insulators", "design": {"substrate": "SnSe2", "film": "Ta", "fit": 1}, "method": "One abrupt interface between two stoichiometric slabs in vacuum, at 0 K, with the film strained to the substrate. Indices are on the axes of each space group's standard setting. Each crystal was relaxed beforehand in r²SCAN+rVV10 in VASP. The learned potential PET-MAD ranked its faces and endings, and with D3 chose the arrangement, and but for magnetic metals and some other magnets set the film's thinning and inner displacements and each slab's far face, which DFT holds as they are. r²SCAN+rVV10 in our DFT code (PAW, 480 eV, dipole correction) relaxed up to 6 Å on each side of the interface, and the same atoms of each slab alone, for up to three pairs of endings. The values are those of the pair with the highest work of separation less the cost of its two cuts, which is the potential's less what the bare slabs gain in DFT. Band edges are those of the unstrained bulk crystals in HSE06, plus any spin–orbit shift from r²SCAN in VASP, lined up by the atoms' potentials in each slab's middle, and followed to the interface along any field there.", "check_against_measurements": {"summary": "The barriers were compared with published measurements on 249 pairs, whatever face was measured and with a pair's two barriers related by its measured gap, and were 0.45 eV off for electrons and 0.53 for holes (root mean square), with the largest misses on wide gaps. Their differences between two substrates under one metal beat predicting none, though for electrons only narrowly without the gaps of over 5 eV, but those between two metals on one substrate didn't: they were 0.44 eV off against 0.38, though 70% of those measured at 0.2 eV or more had the right sign. The works were compared with those of 62 pairs, mostly from liquid drops on ceramics or glass and then raised by 28% (the median by which the solid metals' calculated surface energies exceed their liquids' measured surface tensions), and were 0.76 J/m² too high on average, most of all on nitrides, SiC and diamond, and their differences were worse than predicting none (1.04 against 0.54 J/m²). The dipole is unchecked. Where two metals' barriers were calculated to differ by 0.65 eV or more, the measured difference was typically a third of that, so a ranking of metals is the calculation's, and may not hold in real contacts. The 25 electron barriers that were calculated at 0.6 eV or less, with 1.5 eV or more for holes, were 0.5 eV too low on average. About a fifth of the library was added after this comparison: most of its magnets, ordered alloys and semimetals, every crystal of over 24 atoms, and those with Pr, Nd or a noble gas. Eleven electron barriers with those metals, seven of them Cr's, were then 0.77 eV off, or 0.43 without Cr on BN, which was 2.2 eV too low. Three more were stopped unfinished.", "properties": {"electron barrier": {"bar": "missed, with an error in a change of substrate of 0.63 eV, against a bar of 0.40 and 1.31 for predicting no change", "least_change_taken_as_resolved": "0.65 eV"}, "hole barrier": {"bar": "missed, with an error in a change of substrate of 0.80 eV, against a bar of 0.40 and 1.71 for predicting no change", "least_change_taken_as_resolved": "0.8 eV"}}, "failed": {"a barrier's change between two metals on one substrate": "an error of 0.44 eV, against a bar of 0.40 and 0.38 for predicting no change", "work of separation": "an error in a change of 1.04 J/m², against a bar of 0.45 and 0.54 for predicting no change"}}, "known_limit": "Against measurements of liquid metals on crystals with a gap, this method's works of separation did worse than predicting no change. They are those of ideal, clean faces, and can be many times the measured ones, above all on diamond, SiC and nitrides.", "warnings": ["Nothing tests how far the two crystals would react in time, or whether this interface could be grown. Other faces, endings or oxygen contents can give very different values."], "caution": "Some of these results are doubtful; see the notes after them.", "substrate": {"formula": "SnSe2", "space_group": "P-3m1", "lattice_lengths_A": [3.835, 3.835, 6.22], "face": "(0001)", "cells_in_the_ending": 1, "outer_planes_before_relaxing": "Se, Sn at 1.6 Å", "on_the_relaxed_bare_face": "each element's outermost atom lies at a depth of 0.0 Å for Se and 1.6 Å for Sn", "hse06_gap_eV": 1.27, "r2scan_rvv10_gap_without_spin_orbit_coupling_eV": 0.89, "spin_orbit_coupling_included": true, "bare_ionisation_energy_eV": 6.45, "bare_electron_affinity_eV": 5.18}, "film": {"formula": "Ta", "space_group": "Im-3m", "lattice_lengths_A": [3.294, 3.294, 3.294], "face": "(110)", "cells_in_the_ending": 1, "outer_planes_before_relaxing": "Ta, Ta at 2.3 Å", "note": "The lattice lengths are the unstrained crystal's, and the bare levels the strained film's.", "bare_work_function_eV": 4.9}, "fit": "8 cells of Ta(110) on 5 of SnSe₂(0001), with [001] along [1-100], in 63.7 Å² and 100 atoms; the film is strained by +2.9% and +0.8% in the plane and −1.8% along its normal", "values": {"electron_barrier_eV": 0.3, "hole_barrier_eV": 0.97, "work_of_separation_J_per_m2": 3.59, "shortest_distance_across_A": 2.52, "interface_dipole_eV": -0.59}, "standard_errors": {}, "definitions": {"electron_barrier_eV": "The substrate's conduction edge less the Fermi level.", "hole_barrier_eV": "The Fermi level less the substrate's valence edge.", "work_of_separation_J_per_m2": "The energy to part the interface into two relaxed slabs, with the film still strained.", "shortest_distance_across_A": "The shortest distance between an atom of the substrate and one of the film.", "interface_dipole_eV": "How far joining raises the film's levels against the substrate's, from where a common vacuum level puts them."}, "search": ["the learned potential PET-MAD, with D3's dispersion, relaxed 32 placings, and has a work of separation of 3.58 J/m² for this one", "SnSe₂ ends, before relaxing and in one cell of its face, in Se, Sn at 1.6 Å"], "other_endings": [], "bonding": "shortest distance across 2.52 Å (Ta–Se, the film's atom first); contacts within 1.17 times their covalent radii and 0.7 Å of both atoms' shortest: Ta–Se 25.1 per nm² at 2.52–2.91 Å", "structure": {"cell_A": [[0.0, 6.642, 0.0], [-9.586, -3.321, 0.0], [0.0, 0.0, 48.0]], "symbols": "Se Sn Se Se Sn Se Se Sn Se Se Sn Se Se Sn Se Se Sn Se Se Sn Se Se Sn Se Se Sn Se Se Sn Se Se Sn Se Se Sn Se Se Sn Se Se Sn Se Se Sn Se Se Sn Se Se Sn Se Se Sn Se Se Sn Se Se Sn Se Ta Ta Ta Ta Ta Ta Ta Ta Ta Ta Ta Ta Ta Ta Ta Ta Ta Ta Ta Ta Ta Ta Ta Ta Ta Ta Ta Ta Ta Ta Ta Ta Ta Ta Ta Ta Ta Ta Ta Ta", "substrate_atoms": 60, "positions_from_the_learned_potential_A": [[-5.74, 1.11, 7.13], [-7.66, 0.0, 8.7], [-7.66, 2.22, 10.27], [-5.75, 1.11, 13.3], [-7.67, -0.0, 14.88], [-7.67, 2.21, 16.45], [-5.75, 1.11, 19.52], [-7.67, -0.0, 21.1], [-7.67, 2.21, 22.67], [-5.76, 1.13, 25.65], [-7.7, 0.03, 27.16], [-8.62, 1.8, 29.95], [-1.91, 1.11, 7.13], [-3.83, 0.0, 8.7], [-3.83, 2.22, 10.27], [-1.92, 1.11, 13.3], [-3.83, -0.0, 14.88], [-3.83, 2.21, 16.45], [-1.92, 1.11, 19.52], [-3.83, -0.0, 21.1], [-3.83, 2.21, 22.67], [-1.96, 1.11, 25.53], [-3.82, 0.03, 27.15], [-2.91, 1.8, 29.95], [-3.83, 4.43, 7.13], [-5.74, 3.32, 8.7], [-5.75, -1.1, 10.27], [-3.83, 4.43, 13.3], [-5.75, 3.32, 14.88], [-5.75, -1.11, 16.45], [-3.83, 4.43, 19.52], [-5.75, 3.32, 21.1], [-5.75, -1.11, 22.67], [-3.85, 4.39, 25.74], [-5.76, 3.28, 27.31], [-5.76, -0.02, 30.04], [-7.66, -2.21, 7.13], [-9.58, -3.32, 8.7], [-9.58, -1.1, 10.27], [-7.67, -2.21, 13.3], [0.0, 0.0, 14.88], [0.0, 2.21, 16.45], [-7.67, -2.21, 19.52], [0.0, 0.0, 21.1], [0.0, 2.21, 22.67], [-7.67, -2.26, 25.74], [-0.12, -0.03, 27.13], [-8.89, -1.58, 29.92], [-9.58, 1.11, 7.13], [-1.91, 3.32, 8.7], [-1.91, 5.54, 10.27], [0.0, 4.43, 13.3], [-1.92, 3.32, 14.88], [-1.92, 5.53, 16.45], [0.0, 4.43, 19.52], [-1.92, 3.32, 21.1], [-1.92, 5.53, 22.67], [-9.56, 1.11, 25.53], [-1.82, 3.29, 27.13], [-2.63, 5.06, 29.92], [-5.77, 1.75, 40.87], [-5.78, 0.09, 38.71], [-5.78, 1.75, 36.38], [-5.78, 0.1, 34.05], [-5.77, 1.83, 31.8], [-3.37, 0.09, 40.87], [-3.38, 5.07, 38.71], [-3.38, 0.09, 36.38], [-3.38, 5.08, 34.08], [-3.43, 0.07, 31.75], [-8.17, 0.09, 40.87], [-8.17, -1.57, 38.71], [-8.17, 0.09, 36.38], [-8.18, -1.56, 34.09], [-8.11, 0.07, 31.76], [-5.77, -1.57, 40.87], [-5.78, 3.41, 38.71], [-5.78, -1.57, 36.38], [-5.78, 3.38, 34.14], [-5.77, -1.67, 31.93], [-3.37, 3.41, 40.87], [-3.38, 1.75, 38.71], [-3.38, 3.41, 36.38], [-3.37, 1.74, 34.07], [-3.37, 3.45, 31.79], [-0.98, 1.75, 40.87], [-0.98, 0.09, 38.71], [-0.99, 1.75, 36.38], [-0.99, 0.1, 34.08], [-1.04, 1.78, 31.83], [-8.17, 3.41, 40.87], [-8.17, 1.75, 38.71], [-8.17, 3.41, 36.38], [-8.19, 1.74, 34.07], [-8.17, 3.45, 31.8], [-0.98, 5.07, 40.87], [-0.98, 3.41, 38.71], [-0.99, 5.07, 36.38], [-0.98, 3.42, 34.08], [-0.9, 5.08, 31.84]], "relaxed_positions_A": [[-5.74, 1.11, 7.13], [-7.66, 0.0, 8.7], [-7.66, 2.22, 10.27], [-5.75, 1.11, 13.3], [-7.67, 0.0, 14.88], [-7.67, 2.21, 16.45], [-5.75, 1.11, 19.52], [-7.67, 0.0, 21.1], [-7.67, 2.21, 22.67], [-5.76, 1.17, 25.58], [-7.67, 0.06, 27.12], [-8.74, 1.77, 30.04], [-1.91, 1.11, 7.13], [-3.83, 0.0, 8.7], [-3.83, 2.22, 10.27], [-1.92, 1.11, 13.3], [-3.83, 0.0, 14.88], [-3.83, 2.21, 16.45], [-1.92, 1.11, 19.52], [-3.83, 0.0, 21.1], [-3.83, 2.21, 22.67], [-1.95, 1.13, 25.5], [-3.84, 0.05, 27.11], [-2.8, 1.76, 30.04], [-3.83, 4.43, 7.13], [-5.74, 3.32, 8.7], [-5.75, -1.1, 10.27], [-3.83, 4.43, 13.3], [-5.75, 3.32, 14.88], [-5.75, -1.11, 16.45], [-3.83, 4.43, 19.52], [-5.75, 3.32, 21.1], [-5.75, -1.11, 22.67], [-3.87, 4.4, 25.69], [-5.76, 3.29, 27.29], [-5.77, 0.03, 30.2], [-7.66, -2.21, 7.13], [-9.58, -3.32, 8.7], [-9.58, -1.1, 10.27], [-7.67, -2.21, 13.3], [0.0, 0.0, 14.88], [0.0, 2.21, 16.45], [-7.67, -2.21, 19.52], [0.0, 0.0, 21.1], [0.0, 2.21, 22.67], [-7.65, -2.24, 25.7], [-0.09, -0.01, 27.1], [-8.85, -1.6, 30.03], [-9.58, 1.11, 7.13], [-1.91, 3.32, 8.7], [-1.91, 5.54, 10.27], [0.0, 4.43, 13.3], [-1.92, 3.32, 14.88], [-1.92, 5.53, 16.45], [0.0, 4.43, 19.52], [-1.92, 3.32, 21.1], [-1.92, 5.53, 22.67], [-9.57, 1.13, 25.51], [-1.84, 3.31, 27.1], [-2.69, 5.03, 30.03], [-5.76, 1.74, 40.97], [-5.77, 0.08, 38.81], [-5.77, 1.74, 36.48], [-5.77, 0.08, 34.2], [-5.77, 1.83, 32.02], [-3.36, 0.08, 40.97], [-3.37, 5.06, 38.81], [-3.37, 0.08, 36.48], [-3.36, 5.07, 34.2], [-3.4, 0.06, 31.89], [-8.16, 0.08, 40.97], [-8.16, -1.58, 38.81], [-8.16, 0.08, 36.48], [-8.17, -1.57, 34.2], [-8.13, 0.07, 31.9], [-5.76, -1.58, 40.97], [-5.77, 3.4, 38.81], [-5.77, -1.58, 36.48], [-5.77, 3.39, 34.27], [-5.77, -1.68, 32.06], [-3.36, 3.4, 40.97], [-3.37, 1.74, 38.81], [-3.37, 3.4, 36.48], [-3.36, 1.73, 34.2], [-3.35, 3.41, 31.92], [-0.97, 1.74, 40.97], [-0.97, 0.08, 38.81], [-0.97, 1.74, 36.48], [-0.97, 0.08, 34.25], [-1.0, 1.74, 31.94], [-8.16, 3.4, 40.97], [-8.16, 1.74, 38.81], [-8.16, 3.4, 36.48], [-8.18, 1.73, 34.2], [-8.19, 3.41, 31.92], [-0.97, 5.06, 40.97], [-0.97, 3.4, 38.81], [-0.97, 5.06, 36.48], [-0.98, 3.4, 34.25], [-0.95, 5.06, 31.93]], "largest_force_eV_per_A": 0.042}, "notes_on_the_results": {"warnings": ["The joined cell has rearranged, moving an atom of Se in SnSe₂ by 1.7 Å, and another search could end elsewhere.", "The crystals have begun to react or mix, and the values include that. These atoms have lost at least half of their shortest bonds to their own crystal, and are bonded to the other: 5 Se of SnSe₂ (from Sn to Ta)."]}, "run_times": ["structure search with the learned potential PET-MAD and D3 (100 atoms): 228 s on 16 vCPUs (AMD EPYC).", "r²SCAN+rVV10 potentials and edges of a bulk crystal in our DFT code (3 atoms): 5 s on 16 vCPUs (Intel Xeon).", "HSE06 band edges of a bulk crystal in our DFT code (3 atoms): 6 s on 16 vCPUs (AMD EPYC).", "r²SCAN+rVV10 relaxation of a slab in our DFT code, 3 runs (40 to 100 atoms): 49 to 585 s each on 16 vCPUs (AMD EPYC).", "r²SCAN+rVV10 single point of a slab in our DFT code, 3 runs (40 to 100 atoms): 78 to 451 s each on 16 vCPUs (AMD EPYC, Intel Xeon)."]}